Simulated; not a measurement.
{"formula": "CoMn5Se12", "space_group": "C2/m", "property": "magnetic ground state among collinear orders", "method": {"name": "r²SCAN+rVV10", "program": "dft", "known_error": "On metals of V to Ni other than oxides and halides in our tests, it told rightly whether a magnet has a net moment or is an antiferromagnet in 82 of 96, made strong magnets' net moments 14% too large on average, and gave moments to 13 of 22 that have no magnetic order. Its competing phases and elements may have used any of our builds. Put on one zero, their energies agreed within 0.13 meV per atom in nine of ten, but about one magnetic run in fifty ended in another state."}, "notes": ["The moments are spins alone, and a site's is that within a sphere whose radius is about 0.4 of its atom's shortest bond.", "A label such as Mn1 counts that element's sites, in the structure's order.", "The polarisation is averaged over about 0.1 eV.", "Moments that are too large can reverse the polarisation's sign, as they do in iron.", "In our tests, without rVV10, r²SCAN made most magnetic metals' net moments too large, a few by over half. A weak moment can be several times too large, and even a large one may not be real.", "Without a U, r²SCAN+rVV10 can turn an insulating sulfide or selenide with moments into a metal, as r²SCAN did GaV₄S₈ in our tests, though most such metals had no gap in HSE06 either."], "caution": "Some of these results are doubtful; see the notes after them.", "structure": {"cell": {"a": 6.115, "b": 10.595, "c": 11.629, "beta": 100}, "sites": [["Co", "2a", 0, 0, 0], ["Mn", "2d", 0, 0.5, 0.5], ["Mn", "4g", 0, 0.3333, 0], ["Mn", "4h", 0, 0.1666, 0.5], ["Se", "4i", 0.2071, 0, 0.6224], ["Se", "4i", 0.3624, 0, 0.1176], ["Se", "8j", 0.1229, 0.1617, 0.8824], ["Se", "8j", 0.207, 0.3333, 0.6224]], "relaxed_in": "r²SCAN+rVV10", "starting_structure": "a guess, made by putting other elements into another crystal's structure, and relaxing or resizing it with learned potentials"}, "values": {"magnetic_order": "ferromagnetic", "kind_of_order_is_decided_in_this_method": true, "net_moment_μB_per_formula_unit": 14.4, "magnetisation_T": 0.45, "site_moments_μB": {"Mn1": 3.25, "Mn2": 3.19, "Mn3": 3.25, "Se1": -0.15, "Se2": -0.15, "Se3": -0.15, "Se4": -0.15}, "spin_polarisation_at_fermi_level_percent": 54, "list_of_orders": [{"order": "parallel spins", "energy_meV_per_magnetic_atom": 0}, {"order": "spins opposed in none of the Mn1–Mn3 pairs at 3.53 Å, none of the Mn2–Mn2 pairs at 3.53 Å and all of the Mn1–Mn2 pairs at 6.08 Å", "energy_meV_per_magnetic_atom": 9.5}, {"order": "spins opposed in 1/3 of the Mn1–Mn3 pairs at 3.53 Å, 1/3 of the Mn2–Mn2 pairs at 3.53 Å and half of the Mn1–Mn2 pairs at 6.08 Å", "energy_meV_per_magnetic_atom": 13.6}, {"order": "spins opposed in all of the Mn1–Mn3 pairs at 3.53 Å, none of the Mn2–Mn2 pairs at 3.53 Å and all of the Mn1–Mn2 pairs at 6.08 Å", "energy_meV_per_magnetic_atom": 24}]}, "ground_state": {"method": "r²SCAN+rVV10", "program": "dft", "energy_above_hull_meV_per_atom": 19}, "notes_on_the_results": {"notes": ["By their coarse meshes of k-points, the list's energies can be several meV off.", "This is the lowest state found from 27 collinear starts. The list's distances and energies, per Mn, are from rougher runs with fewer k-points, on the structure relaxed from parallel spins. With the two compared states relaxed and with the full k-points, the best other state lies 6.5 meV per Mn higher. The list leaves out further states, from +18.8 up."]}}